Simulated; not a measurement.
{"formula": "Hf6PdSe2", "space_group": "P-62m", "property": "plasma frequency and Fermi velocity", "method": {"name": "r²SCAN", "program": "The DFT code and BoltzTraP2 26.3.1", "known_error": "In our tests on 28 metals, its plasma frequencies missed the measured ones by 13% in the median and were mostly too high, most of all in the magnets Fe and FeSn, at 1.7 and 2.6 times the measured."}, "notes": ["BoltzTraP2 interpolated the bands from 120 irreducible k-points. The sums over the Fermi surface are at 300 K, without spin–orbit coupling. The plasma frequency is Drude's, unscreened. All electrons are taken to have one mean free path λ, which isn't calculated. Correlations that make electrons heavier are left out."], "caution": "Some of these results are doubtful; see the notes after them.", "values": {"plasma_frequency_eV": 3.01, "rms_fermi_velocity_1e5_m_per_s": 3.84, "resistivity_times_mean_free_path_1e-16_ohm_m2": 22.1, "lowest_plasma_frequency_eV": 1.16, "highest_plasma_frequency_eV": 4.95, "resistivity_times_mean_free_path_along_best_axis_1e-16_ohm_m2": 8.25, "resistivity_times_mean_free_path_along_worst_axis_1e-16_ohm_m2": 138}, "structure": {"cell": {"a": 7.453, "c": 3.627}, "sites": [["Hf", "3f", 0.4137, 0, 0], ["Hf", "3g", 0.7435, 0, 0.5], ["Pd", "1a", 0, 0, 0], ["Se", "2d", "1/3", "2/3", 0.5]], "relaxed_in": "r²SCAN", "starting_structure": "a guess, made by putting other elements into a known structure and scaling its cell"}, "ground_state": {"method": "r²SCAN", "program": "dft", "energy_above_hull_meV_per_atom": 156, "magnetic_order": "none"}, "notes_on_the_results": {"notes": ["The plasma frequency is 1.16 eV in the ab plane and 4.95 along c, with a root mean square of 3.01. On their own k-mesh, these sums have 0.46 states per eV and atom at the Fermi level.", "The resistivity times λ is 138 × 10⁻¹⁶ Ω m² in the ab plane and 8.25 along c, with a harmonic mean of 22.1.", "Its free electrons move almost only along one direction. Such a metal often opens a gap by a Peierls distortion, which needs a larger cell or less symmetry than the relaxation allows."]}, "run_times": {"this_property": ["r²SCAN single point with band energies, 2 runs (9 atoms, 297 k-points): 27 s (bands at 56 k-points) and 37 s (bands at 120 k-points) on 4 vCPUs (AMD EPYC).", "r²SCAN single point with band energies (9 atoms, 297 k-points, bands at 320 k-points): 97 s on 16 vCPUs (Intel Xeon).", "BoltzTraP2, band interpolation and Boltzmann transport, 2 runs (9 atoms, 9 bands): 4 s (56 irreducible k-points) and 6 s (120 irreducible k-points) on 4 vCPUs (AMD EPYC).", "Together these used 31 vCPU-minutes."]}}